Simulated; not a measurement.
{"material": "Fm-3m Co(111) on R-3m BaGeF₆(11-20)", "family": "metals on semiconductors and insulators", "design": {"substrate": "BaGeF6", "film": "Co Fm-3m", "fit": 1}, "method": "One abrupt interface between two stoichiometric slabs in vacuum, at 0 K, with the film strained to the substrate. Indices are on the axes of each space group's standard setting. Each crystal was relaxed beforehand in r²SCAN+rVV10 in VASP. The learned potential PET-MAD ranked its faces and endings, and with D3 chose the arrangement, and but for magnetic metals and some other magnets set the film's thinning and inner displacements and each slab's far face, which DFT holds as they are. r²SCAN+rVV10 in our DFT code (PAW, 480 eV, dipole correction) relaxed up to 6 Å on each side of the interface, and the same atoms of each slab alone, for up to three pairs of endings. The values are those of the pair with the highest work of separation less the cost of its two cuts, which is the potential's less what the bare slabs gain in DFT. Band edges are those of the unstrained bulk crystals in HSE06, plus any spin–orbit shift from r²SCAN in VASP, lined up by the atoms' potentials in each slab's middle, and followed to the interface along any field there.", "check_against_measurements": {"summary": "The barriers were compared with published measurements on 249 pairs, whatever face was measured and with a pair's two barriers related by its measured gap, and were 0.45 eV off for electrons and 0.53 for holes (root mean square), with the largest misses on wide gaps. Their differences between two substrates under one metal beat predicting none, though for electrons only narrowly without the gaps of over 5 eV, but those between two metals on one substrate didn't: they were 0.44 eV off against 0.38, though 70% of those measured at 0.2 eV or more had the right sign. The works were compared with those of 62 pairs, mostly from liquid drops on ceramics or glass and then raised by 28% (the median by which the solid metals' calculated surface energies exceed their liquids' measured surface tensions), and were 0.76 J/m² too high on average, most of all on nitrides, SiC and diamond, and their differences were worse than predicting none (1.04 against 0.54 J/m²). The dipole is unchecked. Where two metals' barriers were calculated to differ by 0.65 eV or more, the measured difference was typically a third of that, so a ranking of metals is the calculation's, and may not hold in real contacts. The 25 electron barriers that were calculated at 0.6 eV or less, with 1.5 eV or more for holes, were 0.5 eV too low on average. About a fifth of the library was added after this comparison: most of its magnets, ordered alloys and semimetals, every crystal of over 24 atoms, and those with Pr, Nd or a noble gas. Eleven electron barriers with those metals, seven of them Cr's, were then 0.77 eV off, or 0.43 without Cr on BN, which was 2.2 eV too low. Three more were stopped unfinished.", "properties": {"electron barrier": {"bar": "missed, with an error in a change of substrate of 0.63 eV, against a bar of 0.40 and 1.31 for predicting no change", "least_change_taken_as_resolved": "0.65 eV"}, "hole barrier": {"bar": "missed, with an error in a change of substrate of 0.80 eV, against a bar of 0.40 and 1.71 for predicting no change", "least_change_taken_as_resolved": "0.8 eV"}}, "failed": {"a barrier's change between two metals on one substrate": "an error of 0.44 eV, against a bar of 0.40 and 0.38 for predicting no change", "work of separation": "an error in a change of 1.04 J/m², against a bar of 0.45 and 0.54 for predicting no change"}}, "known_limit": "Against measurements of liquid metals on crystals with a gap, this method's works of separation did worse than predicting no change. They are those of ideal, clean faces, and can be many times the measured ones, above all on diamond, SiC and nitrides.", "warnings": ["Nothing tests how far the two crystals would react in time, or whether this interface could be grown. Other faces, endings or oxygen contents can give very different values."], "substrate": {"formula": "BaGeF6", "space_group": "R-3m", "lattice_lengths_A": [7.271, 7.271, 7.058], "face": "(11-20)", "cells_in_the_ending": 1, "outer_planes_before_relaxing": "F₂, BaGeF₂ at 1.3 Å, F₂ at 2.5 Å", "on_the_relaxed_bare_face": "each element's outermost atom lies at a depth of 0.0 Å for F, 1.2 Å for Ge and 1.4 Å for Ba", "hse06_gap_eV": 8.56, "r2scan_rvv10_gap_without_spin_orbit_coupling_eV": 7.0, "spin_orbit_coupling_included": true, "bare_ionisation_energy_eV": 10.69, "bare_electron_affinity_eV": 2.14}, "film": {"formula": "Co", "space_group": "Fm-3m", "lattice_lengths_A": [3.502, 3.502, 3.502], "face": "(111)", "cells_in_the_ending": 1, "outer_planes_before_relaxing": "Co, Co at 2.0 Å", "note": "The lattice lengths are the unstrained crystal's, and the bare levels the strained film's.", "bare_work_function_eV": 5.35}, "fit": "6 cells of Co(111) on 1 of BaGeF₆(11-20), with [01-1] along [1-10-1], in 29.6 Å² and 76 atoms; the film is strained by −2.1% and −5.0% in the plane and +3.9% along its normal", "values": {"electron_barrier_eV": 2.54, "hole_barrier_eV": 6.01, "work_of_separation_J_per_m2": 0.4, "shortest_distance_across_A": 2.45, "interface_dipole_eV": 0.67}, "standard_errors": {}, "definitions": {"electron_barrier_eV": "The substrate's conduction edge less the Fermi level.", "hole_barrier_eV": "The Fermi level less the substrate's valence edge.", "work_of_separation_J_per_m2": "The energy to part the interface into two relaxed slabs, with the film still strained.", "shortest_distance_across_A": "The shortest distance between an atom of the substrate and one of the film.", "interface_dipole_eV": "How far joining raises the film's levels against the substrate's, from where a common vacuum level puts them."}, "search": ["the learned potential PET-MAD, with D3's dispersion, relaxed 32 placings, and has a work of separation of 0.61 J/m² for this one", "BaGeF₆ ends, before relaxing and in one cell of its face, in F₂, BaGeF₂ at 1.3 Å, F₂ at 2.5 Å", "the potential has no spin, and was given Ni in place of Co", "in the search, ferromagnetic Co kept its bulk's structure throughout"], "other_endings": [], "bonding": "shortest distance across 2.45 Å (Co–F, the film's atom first); contacts within 1.17 times their covalent radii and 0.7 Å of both atoms' shortest: none", "structure": {"cell_A": [[4.812, 0.0, 0.0], [-1.361, 6.157, 0.0], [0.0, 0.0, 43.2]], "symbols": "F F Ba Ge F F F F F F Ba Ge F F F F F F Ba Ge F F F F F F Ba Ge F F F F F F Ba Ge F F F F Co Co Co Co Co Co Co Co Co Co Co Co Co Co Co Co Co Co Co Co Co Co Co Co Co Co Co Co Co Co Co Co Co Co Co Co", "substrate_atoms": 40, "positions_from_the_learned_potential_A": [[2.84, 3.78, 6.67], [0.61, 2.37, 6.67], [-1.36, 6.15, 8.02], [1.73, 3.07, 7.86], [2.55, 1.45, 7.88], [0.9, 4.7, 7.89], [0.62, 2.46, 9.17], [2.84, 3.69, 9.16], [3.56, 0.59, 10.37], [-0.1, 5.57, 10.37], [4.13, 3.08, 11.56], [1.05, 6.16, 11.63], [1.78, 4.51, 11.62], [1.68, 1.64, 11.62], [-0.11, 5.57, 12.87], [3.56, 0.59, 12.87], [2.88, 3.67, 14.0], [0.57, 2.49, 14.0], [4.81, 0.0, 15.25], [1.73, 3.08, 15.25], [2.46, 1.43, 15.25], [0.99, 4.73, 15.25], [0.57, 2.49, 16.51], [2.88, 3.67, 16.51], [3.56, 0.59, 17.64], [-0.11, 5.57, 17.64], [-0.68, 3.07, 18.82], [1.05, 6.15, 18.88], [1.78, 4.51, 18.89], [1.68, 1.63, 18.93], [-0.09, 5.54, 20.16], [3.57, 0.58, 20.15], [2.84, 3.67, 21.3], [0.54, 2.5, 21.36], [-1.36, 6.15, 22.46], [1.73, 3.08, 22.57], [2.46, 1.42, 22.61], [1.0, 4.73, 22.66], [0.59, 2.49, 23.84], [2.94, 3.65, 23.77], [3.03, 0.29, 36.53], [2.99, 1.65, 34.43], [4.21, 0.97, 32.33], [3.03, 0.29, 30.23], [2.99, 1.65, 28.13], [4.21, 0.97, 26.02], [1.77, 2.34, 36.53], [1.73, 3.71, 34.43], [2.96, 3.02, 32.33], [1.77, 2.34, 30.23], [1.73, 3.71, 28.13], [2.96, 3.02, 26.02], [0.51, 4.39, 36.53], [0.48, 5.76, 34.43], [1.7, 5.07, 32.33], [0.51, 4.39, 30.23], [0.48, 5.76, 28.13], [1.7, 5.07, 26.02], [0.62, 0.29, 36.53], [0.58, 1.65, 34.43], [1.8, 0.97, 32.33], [0.62, 0.29, 30.23], [0.58, 1.65, 28.13], [1.8, 0.97, 26.02], [4.18, 2.34, 36.53], [-0.67, 3.71, 34.43], [0.55, 3.02, 32.33], [4.18, 2.34, 30.23], [-0.67, 3.71, 28.13], [0.55, 3.02, 26.02], [2.92, 4.39, 36.53], [2.88, 5.76, 34.43], [-0.71, 5.07, 32.33], [2.92, 4.39, 30.23], [2.88, 5.76, 28.13], [-0.71, 5.07, 26.02]], "relaxed_positions_A": [[2.84, 3.78, 6.67], [0.61, 2.37, 6.67], [-1.36, 6.15, 8.02], [1.73, 3.07, 7.86], [2.55, 1.45, 7.88], [0.9, 4.7, 7.89], [0.62, 2.46, 9.17], [2.84, 3.69, 9.16], [3.56, 0.59, 10.37], [-0.1, 5.57, 10.37], [4.13, 3.08, 11.56], [1.05, 6.16, 11.63], [1.78, 4.51, 11.62], [1.68, 1.64, 11.62], [-0.11, 5.57, 12.87], [3.56, 0.59, 12.87], [2.88, 3.67, 14.0], [0.57, 2.49, 14.0], [4.81, 0.0, 15.25], [1.73, 3.08, 15.25], [2.46, 1.43, 15.25], [0.99, 4.73, 15.25], [0.57, 2.49, 16.51], [2.88, 3.67, 16.51], [3.56, 0.59, 17.64], [-0.11, 5.57, 17.64], [-0.68, 3.07, 18.89], [1.05, 6.15, 18.88], [1.77, 4.51, 18.87], [1.68, 1.64, 18.89], [-0.1, 5.57, 20.14], [3.57, 0.57, 20.14], [2.85, 3.68, 21.24], [0.57, 2.49, 21.26], [-1.36, 6.15, 22.52], [1.72, 3.08, 22.51], [2.47, 1.42, 22.51], [0.98, 4.73, 22.55], [0.57, 2.48, 23.74], [2.9, 3.66, 23.72], [3.07, 0.26, 36.49], [3.04, 1.63, 34.39], [4.26, 0.95, 32.29], [3.05, 0.28, 30.25], [2.99, 1.66, 28.19], [4.19, 0.96, 26.21], [1.82, 2.31, 36.49], [1.78, 3.68, 34.39], [3.0, 3.0, 32.29], [1.79, 2.33, 30.25], [1.74, 3.7, 28.14], [2.94, 3.03, 26.13], [0.56, 4.37, 36.49], [0.53, 5.74, 34.39], [1.75, 5.05, 32.29], [0.54, 4.38, 30.24], [0.48, 5.76, 28.18], [1.67, 5.09, 26.18], [0.67, 0.26, 36.49], [0.63, 1.63, 34.39], [1.85, 0.95, 32.29], [0.64, 0.28, 30.24], [0.59, 1.66, 28.17], [1.79, 0.97, 26.19], [4.22, 2.31, 36.49], [-0.62, 3.68, 34.39], [0.6, 3.0, 32.29], [4.2, 2.33, 30.25], [-0.67, 3.69, 28.14], [0.53, 3.02, 26.13], [2.97, 4.37, 36.49], [2.93, 5.74, 34.39], [-0.66, 5.05, 32.29], [2.94, 4.38, 30.24], [2.88, 5.75, 28.2], [-0.73, 5.1, 26.2]], "largest_force_eV_per_A": 0.041}, "run_times": ["structure search with the learned potential PET-MAD and D3 (76 atoms): 198 s on 16 vCPUs (AMD EPYC).", "r²SCAN+rVV10 potentials and edges of a bulk crystal in our DFT code (8 atoms): 5 s on 16 vCPUs (AMD EPYC).", "HSE06 band edges of a bulk crystal in our DFT code (8 atoms): 10 s on 16 vCPUs (Intel Xeon).", "r²SCAN+rVV10 relaxation of a slab in our DFT code, 3 runs (36 to 76 atoms): 32 to 1,337 s each on 16 vCPUs (Intel Xeon).", "r²SCAN+rVV10 single point of a slab in our DFT code, 3 runs (36 to 76 atoms): 51 to 737 s each on 16 vCPUs (Intel Xeon)."]}